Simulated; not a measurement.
{"material": "P6₃/mmc La(0001) on Fddd Sc₂S₃(001)", "family": "metals on semiconductors and insulators", "design": {"substrate": "Sc2S3", "film": "La", "fit": 1}, "method": "One abrupt interface between two stoichiometric slabs in vacuum, at 0 K, with the film strained to the substrate. Indices are on the axes of each space group's standard setting. Each crystal was relaxed beforehand in r²SCAN+rVV10 in VASP. The learned potential PET-MAD ranked its faces and endings, and with D3 chose the arrangement, and but for magnetic metals and some other magnets set the film's thinning and inner displacements and each slab's far face, which DFT holds as they are. r²SCAN+rVV10 in our DFT code (PAW, 480 eV, dipole correction) relaxed up to 6 Å on each side of the interface, and the same atoms of each slab alone, for up to three pairs of endings. The values are those of the pair with the highest work of separation less the cost of its two cuts, which is the potential's less what the bare slabs gain in DFT. Band edges are those of the unstrained bulk crystals in HSE06, plus any spin–orbit shift from r²SCAN in VASP, lined up by the atoms' potentials in each slab's middle, and followed to the interface along any field there.", "check_against_measurements": {"summary": "The barriers were compared with published measurements on 249 pairs, whatever face was measured and with a pair's two barriers related by its measured gap, and were 0.45 eV off for electrons and 0.53 for holes (root mean square), with the largest misses on wide gaps. Their differences between two substrates under one metal beat predicting none, though for electrons only narrowly without the gaps of over 5 eV, but those between two metals on one substrate didn't: they were 0.44 eV off against 0.38, though 70% of those measured at 0.2 eV or more had the right sign. The works were compared with those of 62 pairs, mostly from liquid drops on ceramics or glass and then raised by 28% (the median by which the solid metals' calculated surface energies exceed their liquids' measured surface tensions), and were 0.76 J/m² too high on average, most of all on nitrides, SiC and diamond, and their differences were worse than predicting none (1.04 against 0.54 J/m²). The dipole is unchecked. Where two metals' barriers were calculated to differ by 0.65 eV or more, the measured difference was typically a third of that, so a ranking of metals is the calculation's, and may not hold in real contacts. The 25 electron barriers that were calculated at 0.6 eV or less, with 1.5 eV or more for holes, were 0.5 eV too low on average. About a fifth of the library was added after this comparison: most of its magnets, ordered alloys and semimetals, every crystal of over 24 atoms, and those with Pr, Nd or a noble gas. Eleven electron barriers with those metals, seven of them Cr's, were then 0.77 eV off, or 0.43 without Cr on BN, which was 2.2 eV too low. Three more were stopped unfinished.", "properties": {"electron barrier": {"bar": "missed, with an error in a change of substrate of 0.63 eV, against a bar of 0.40 and 1.31 for predicting no change", "least_change_taken_as_resolved": "0.65 eV"}, "hole barrier": {"bar": "missed, with an error in a change of substrate of 0.80 eV, against a bar of 0.40 and 1.71 for predicting no change", "least_change_taken_as_resolved": "0.8 eV"}}, "failed": {"a barrier's change between two metals on one substrate": "an error of 0.44 eV, against a bar of 0.40 and 0.38 for predicting no change", "work of separation": "an error in a change of 1.04 J/m², against a bar of 0.45 and 0.54 for predicting no change"}}, "known_limit": "Against measurements of liquid metals on crystals with a gap, this method's works of separation did worse than predicting no change. They are those of ideal, clean faces, and can be many times the measured ones, above all on diamond, SiC and nitrides. Our DFT code often warns that a k-mesh, which is shifted off Γ, lacks the crystal's symmetry. For 107 bulk crystals with that warning, the HSE06 gaps were within 0.1 eV of VASP's. Its effect on the slabs is untested.", "warnings": ["Nothing tests how far the two crystals would react in time, or whether this interface could be grown. Other faces, endings or oxygen contents can give very different values."], "caution": "Some of these results are doubtful; see the notes after them.", "substrate": {"formula": "Sc2S3", "space_group": "Fddd", "lattice_lengths_A": [7.385, 10.382, 22.053], "face": "(001)", "cells_in_the_ending": 1, "outer_planes_before_relaxing": "ScS₂, Sc₂S₂ at 1.8 Å", "on_the_relaxed_bare_face": "each element's outermost atom lies at a depth of 0.0 Å for S and 0.3 Å for Sc", "hse06_gap_eV": 1.93, "r2scan_rvv10_gap_without_spin_orbit_coupling_eV": 1.31, "spin_orbit_coupling_included": false, "bare_ionisation_energy_eV": 6.01, "bare_electron_affinity_eV": 4.08}, "film": {"formula": "La", "space_group": "P6_3/mmc", "lattice_lengths_A": [3.75, 3.75, 11.956], "face": "(0001)", "cells_in_the_ending": 1, "outer_planes_before_relaxing": "La, La at 3.0 Å", "note": "The lattice lengths are the unstrained crystal's, and the bare levels the strained film's.", "bare_work_function_eV": 3.4}, "fit": "10 cells of La(0001) on 3 of Sc₂S₃(001), with [1-100] along [110], in 115.0 Å² and 160 atoms; the film is strained by −1.9% and −3.8% in the plane and +4.0% along its normal", "values": {"electron_barrier_eV": 0.21, "hole_barrier_eV": 1.72, "work_of_separation_J_per_m2": 2.12, "shortest_distance_across_A": 2.74, "interface_dipole_eV": -0.89}, "standard_errors": {"electron_barrier_eV": 0.2, "hole_barrier_eV": 0.2, "interface_dipole_eV": 0.2}, "definitions": {"electron_barrier_eV": "The substrate's conduction edge less the Fermi level.", "hole_barrier_eV": "The Fermi level less the substrate's valence edge.", "work_of_separation_J_per_m2": "The energy to part the interface into two relaxed slabs, with the film still strained.", "shortest_distance_across_A": "The shortest distance between an atom of the substrate and one of the film.", "interface_dipole_eV": "How far joining raises the film's levels against the substrate's, from where a common vacuum level puts them.", "standard_errors": "Rough allowances for tied endings, a field in a slab, charge in r²SCAN's bands or a semimetal's gap on the k-mesh. They aren't statistical, and leave out the method's own error."}, "search": ["the learned potential PET-MAD, with D3's dispersion, relaxed 32 placings, and has a work of separation of 2.13 J/m² for this one", "Sc₂S₃ ends, before relaxing and in one cell of its face, in ScS₂, Sc₂S₂ at 1.8 Å", "La ends, before relaxing and in one cell of its face, in La, La at 3.0 Å"], "other_endings": [], "bonding": "shortest distance across 2.74 Å (La–S, the film's atom first); contacts within 1.17 times their covalent radii and 0.7 Å of both atoms' shortest: La–S 20.9 per nm² at 2.74–3.02 Å, La–Sc 2.6 per nm² at 3.55–3.62 Å", "structure": {"cell_A": [[6.371, 0.0, 0.0], [-0.102, 18.054, 0.0], [0.0, 0.0, 44.8]], "symbols": "Sc S S Sc S S Sc S S Sc Sc S S Sc S S Sc S S Sc Sc S S Sc S S Sc S S Sc Sc S S Sc S S Sc S S Sc Sc S S Sc S S Sc S S Sc Sc S S Sc S S Sc S S Sc Sc S S Sc S S Sc S S Sc Sc S S Sc S S Sc S S Sc Sc S S Sc S S Sc S S Sc Sc S S Sc S S Sc S S Sc Sc S S Sc S S Sc S S Sc Sc S S Sc S S Sc S S Sc La La La La La La La La La La La La La La La La La La La La La La La La La La La La La La La La La La La La La La La La", "substrate_atoms": 120, "positions_from_the_learned_potential_A": [[4.23, 3.01, 7.11], [6.2, 4.43, 6.84], [2.26, 1.59, 6.85], [1.04, 3.01, 8.58], [5.28, 1.5, 8.71], [3.17, 4.52, 8.71], [5.27, 6.02, 8.62], [2.13, 1.57, 10.45], [6.33, 4.45, 10.45], [4.23, 3.01, 10.56], [1.04, 3.01, 12.32], [3.16, 4.45, 12.38], [5.3, 1.57, 12.38], [6.37, 0.0, 14.12], [0.01, 4.47, 14.17], [2.08, 1.55, 14.17], [4.23, 3.01, 14.22], [5.36, 1.48, 15.96], [3.1, 4.54, 15.96], [1.04, 3.01, 16.01], [6.37, 0.0, 17.84], [2.05, 1.53, 17.9], [0.04, 4.49, 17.9], [3.19, 0.0, 19.63], [3.13, 4.56, 19.68], [5.33, 1.46, 19.68], [1.04, 3.01, 19.73], [-0.03, 4.58, 21.47], [2.12, 1.44, 21.47], [-0.0, 0.0, 21.53], [3.08, 18.05, 23.27], [5.29, 1.44, 23.41], [3.18, 4.55, 23.39], [4.23, 3.0, 25.1], [2.15, 1.46, 25.2], [6.34, 4.51, 25.11], [2.12, 6.01, 25.17], [3.31, 4.54, 26.98], [5.19, 1.44, 27.04], [5.31, 6.0, 26.9], [6.32, 9.03, 7.11], [1.92, 10.45, 6.84], [4.35, 7.61, 6.85], [3.13, 9.03, 8.58], [1.0, 7.52, 8.71], [5.26, 10.53, 8.71], [0.99, 12.04, 8.62], [4.22, 7.59, 10.45], [2.05, 10.47, 10.45], [6.32, 9.03, 10.56], [3.13, 9.03, 12.32], [5.25, 10.47, 12.38], [1.02, 7.59, 12.38], [2.09, 6.02, 14.12], [2.1, 10.48, 14.17], [4.17, 7.57, 14.17], [-0.05, 9.03, 14.22], [1.08, 7.5, 15.96], [5.19, 10.55, 15.96], [3.13, 9.03, 16.01], [2.09, 6.02, 17.84], [4.14, 7.54, 17.9], [2.13, 10.51, 17.9], [5.27, 6.02, 19.63], [5.22, 10.58, 19.68], [1.05, 7.48, 19.68], [3.13, 9.03, 19.73], [2.06, 10.6, 21.47], [4.2, 7.46, 21.47], [2.09, 6.02, 21.53], [5.28, 6.02, 23.24], [1.02, 7.47, 23.39], [5.27, 10.59, 23.42], [-0.03, 9.03, 25.11], [4.24, 7.51, 25.13], [2.03, 10.57, 25.19], [4.19, 12.05, 25.19], [5.37, 10.59, 27.04], [0.93, 7.45, 26.97], [0.98, 12.03, 27.04], [2.04, 15.05, 7.11], [4.01, 16.47, 6.84], [0.07, 13.63, 6.85], [5.22, 15.05, 8.58], [3.09, 13.54, 8.71], [0.98, 16.55, 8.71], [3.18, 0.0, 8.62], [-0.06, 13.61, 10.45], [4.14, 16.48, 10.45], [2.04, 15.05, 10.56], [5.22, 15.05, 12.32], [0.97, 16.48, 12.38], [3.11, 13.61, 12.38], [4.18, 12.04, 14.12], [4.19, 16.5, 14.17], [6.26, 13.59, 14.17], [2.04, 15.05, 14.22], [3.17, 13.52, 15.96], [0.91, 16.57, 15.96], [5.22, 15.05, 16.01], [4.18, 12.04, 17.84], [6.23, 13.56, 17.9], [4.22, 16.53, 17.9], [0.99, 12.04, 19.63], [0.94, 16.6, 19.68], [3.14, 13.49, 19.68], [5.22, 15.05, 19.73], [4.15, 16.62, 21.47], [6.29, 13.47, 21.47], [4.18, 12.04, 21.53], [1.0, 12.05, 23.27], [3.1, 13.49, 23.42], [0.98, 16.6, 23.42], [2.03, 15.04, 25.15], [-0.05, 13.52, 25.22], [4.13, 16.56, 25.19], [-0.09, 18.05, 25.2], [1.07, 16.62, 27.04], [3.0, 13.46, 27.04], [3.1, 18.02, 27.03], [1.56, 6.14, 37.96], [5.79, 6.14, 35.08], [0.62, 7.73, 32.36], [6.03, 5.22, 30.27], [1.54, 9.75, 37.96], [5.77, 9.75, 35.08], [0.69, 11.5, 31.44], [3.15, 9.01, 27.34], [4.73, 7.94, 37.96], [2.6, 7.94, 35.08], [3.54, 9.38, 31.59], [2.5, 6.29, 29.2], [1.52, 13.36, 37.96], [5.75, 13.36, 35.08], [6.18, 14.84, 31.73], [4.34, 12.16, 29.32], [4.71, 11.55, 37.96], [2.58, 11.56, 35.08], [3.18, 13.27, 32.41], [6.21, 8.89, 29.29], [1.5, 16.97, 37.96], [5.73, 16.97, 35.08], [1.16, 17.62, 32.41], [5.19, 15.09, 27.49], [4.69, 15.17, 37.96], [2.56, 15.17, 35.08], [3.94, 16.76, 30.73], [1.71, 14.8, 29.28], [1.58, 2.53, 37.96], [5.81, 2.53, 35.08], [1.11, 3.17, 31.78], [3.81, 2.76, 29.31], [4.77, 0.72, 37.96], [2.64, 0.72, 35.08], [4.48, 1.72, 32.32], [0.35, 0.31, 29.32], [4.75, 4.33, 37.96], [2.62, 4.33, 35.08], [3.66, 5.53, 32.3], [1.02, 3.06, 27.39]], "relaxed_positions_A": [[4.23, 3.01, 7.11], [6.2, 4.43, 6.84], [2.26, 1.59, 6.85], [1.04, 3.01, 8.58], [5.28, 1.5, 8.71], [3.17, 4.52, 8.71], [5.27, 6.02, 8.62], [2.13, 1.57, 10.45], [6.33, 4.45, 10.45], [4.23, 3.01, 10.56], [1.04, 3.01, 12.32], [3.16, 4.45, 12.38], [5.3, 1.57, 12.38], [6.37, 0.0, 14.12], [0.01, 4.47, 14.17], [2.08, 1.55, 14.17], [4.23, 3.01, 14.22], [5.36, 1.48, 15.96], [3.1, 4.54, 15.96], [1.04, 3.01, 16.01], [6.37, 0.0, 17.84], [2.05, 1.53, 17.9], [0.04, 4.49, 17.9], [3.19, 0.0, 19.63], [3.13, 4.56, 19.68], [5.33, 1.46, 19.68], [1.04, 3.01, 19.73], [-0.03, 4.58, 21.47], [2.12, 1.44, 21.47], [0.0, 0.0, 21.53], [3.08, 18.05, 23.28], [5.3, 1.44, 23.4], [3.18, 4.55, 23.38], [4.23, 2.99, 25.11], [2.14, 1.47, 25.15], [6.33, 4.53, 25.09], [2.11, 6.02, 25.17], [3.3, 4.54, 27.01], [5.21, 1.39, 27.06], [5.28, 6.03, 26.86], [6.32, 9.03, 7.11], [1.92, 10.45, 6.84], [4.35, 7.61, 6.85], [3.13, 9.03, 8.58], [1.0, 7.52, 8.71], [5.26, 10.53, 8.71], [0.99, 12.04, 8.62], [4.22, 7.59, 10.45], [2.05, 10.47, 10.45], [6.32, 9.03, 10.56], [3.13, 9.03, 12.32], [5.25, 10.47, 12.38], [1.02, 7.59, 12.38], [2.09, 6.02, 14.12], [2.1, 10.48, 14.17], [4.17, 7.57, 14.17], [-0.05, 9.03, 14.22], [1.08, 7.5, 15.96], [5.19, 10.55, 15.96], [3.13, 9.03, 16.01], [2.09, 6.02, 17.84], [4.14, 7.54, 17.9], [2.13, 10.51, 17.9], [5.27, 6.02, 19.63], [5.22, 10.58, 19.68], [1.05, 7.48, 19.68], [3.13, 9.03, 19.73], [2.06, 10.6, 21.47], [4.2, 7.46, 21.47], [2.09, 6.02, 21.53], [5.27, 6.03, 23.26], [1.01, 7.48, 23.39], [5.26, 10.59, 23.4], [-0.05, 9.02, 25.11], [4.21, 7.54, 25.12], [2.03, 10.57, 25.16], [4.19, 12.04, 25.19], [5.38, 10.57, 27.05], [0.92, 7.45, 27.0], [0.96, 12.06, 26.96], [2.04, 15.05, 7.11], [4.01, 16.47, 6.84], [0.07, 13.63, 6.85], [5.22, 15.05, 8.58], [3.09, 13.54, 8.71], [0.98, 16.55, 8.71], [3.18, 0.0, 8.62], [-0.06, 13.61, 10.45], [4.14, 16.48, 10.45], [2.04, 15.05, 10.56], [5.22, 15.05, 12.32], [0.97, 16.48, 12.38], [3.11, 13.61, 12.38], [4.18, 12.04, 14.12], [4.19, 16.5, 14.17], [6.26, 13.59, 14.17], [2.04, 15.05, 14.22], [3.17, 13.52, 15.96], [0.91, 16.57, 15.96], [5.22, 15.05, 16.01], [4.18, 12.04, 17.84], [6.23, 13.56, 17.9], [4.22, 16.53, 17.9], [0.99, 12.04, 19.63], [0.94, 16.6, 19.68], [3.14, 13.49, 19.68], [5.22, 15.05, 19.73], [4.15, 16.62, 21.47], [6.29, 13.47, 21.47], [4.18, 12.04, 21.53], [0.99, 12.05, 23.28], [3.1, 13.49, 23.41], [0.98, 16.58, 23.4], [2.03, 15.03, 25.14], [-0.07, 13.54, 25.16], [4.14, 16.55, 25.15], [-0.08, 18.04, 25.19], [1.11, 16.58, 27.05], [3.01, 13.44, 27.06], [3.09, 18.03, 26.96], [1.82, 5.47, 38.19], [6.05, 5.47, 35.32], [0.82, 7.36, 32.55], [6.05, 5.11, 30.2], [1.8, 9.08, 38.19], [6.03, 9.08, 35.32], [1.0, 11.07, 31.59], [3.1, 9.07, 27.36], [4.99, 7.28, 38.19], [2.86, 7.28, 35.32], [3.89, 9.1, 32.0], [2.5, 6.26, 29.23], [1.78, 12.69, 38.19], [6.01, 12.69, 35.32], [6.72, 14.52, 32.1], [4.55, 12.21, 29.33], [4.97, 10.89, 38.19], [2.84, 10.89, 35.32], [3.8, 12.95, 32.52], [6.03, 8.73, 29.32], [1.76, 16.3, 38.19], [5.99, 16.31, 35.32], [1.12, 17.72, 32.58], [5.2, 15.08, 27.39], [4.95, 14.5, 38.19], [2.82, 14.5, 35.32], [4.04, 16.56, 31.01], [1.74, 14.74, 29.33], [1.84, 1.86, 38.19], [6.07, 1.86, 35.32], [1.04, 3.22, 32.09], [3.82, 2.67, 29.28], [5.04, 0.06, 38.19], [2.9, 0.06, 35.32], [4.32, 1.74, 32.58], [0.46, 0.24, 29.33], [5.01, 3.67, 38.19], [2.88, 3.67, 35.32], [3.83, 5.4, 32.54], [1.01, 3.06, 27.3]], "largest_force_eV_per_A": 0.054}, "notes_on_the_results": {"warnings": ["The Fermi level has reached r²SCAN's own conduction band, whose carriers hold it back, so the barriers are less sure. The edges are read just behind the relaxed atoms.", "The joined cell has rearranged, moving an atom of La in La by 3.9 Å, and another search could end elsewhere.", "The crystals have begun to react or mix, and the values include that. These atoms have lost at least half of their shortest bonds to their own crystal, and are bonded to the other: 1 La of La (from La to S).", "In the joined cell, through much of the slab of La, some distances between neighbours have changed by about 0.5 Å beyond any strain, so it may no longer have the structure that is named."]}, "run_times": ["structure search with the learned potential PET-MAD and D3 (160 atoms): 377 s on 16 vCPUs (AMD EPYC).", "r²SCAN+rVV10 potentials and edges of a bulk crystal in our DFT code (20 atoms): 6 s on 16 vCPUs (AMD EPYC).", "HSE06 band edges of a bulk crystal in our DFT code (20 atoms): 10 s on 60 vCPUs (AMD EPYC).", "r²SCAN+rVV10 relaxation of a slab in our DFT code, 3 runs (120 to 160 atoms): 196 to 3,624 s each on 16 vCPUs (Intel Xeon).", "r²SCAN+rVV10 single point of a slab in our DFT code, 2 runs (120 to 160 atoms): 133 to 770 s each on 16 vCPUs (Intel Xeon).", "r²SCAN+rVV10 relaxation of a slab in our DFT code (40 atoms): 1,742 s on 16 vCPUs (Intel Xeon).", "r²SCAN+rVV10 single point of a slab in our DFT code (40 atoms): 278 s on 16 vCPUs (Intel Xeon)."]}